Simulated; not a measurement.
{"series": "Pairs of N on a site of O with a defect on a site of Hf in polar Hf0.5Zr0.5O2 with its cations ordered, at the charge -1", "what_changes": "the partner", "about": "These values are gathered from the members' own records, and the series may have further members that aren't given here. A pair of members is compared in the methods that have both. The methods disagree on it if two put it in opposite orders, each by more than any stated margin, and it's otherwise too close to tell if one is within that margin. Signs are counted likewise. A percentage is null where the mean size is within the margin. Agreement between methods doesn't show that they're right.", "quantities": [{"quantity": "the relaxation volume with the Fermi level tied to the valence band's edge, in Å³", "methods_and_checks": ["Plane-wave PAW DFT, from supercells' stresses, with each method on its own lattice. Against measurements, and as a share of their mean size, HSE06 missed the volumes of 12 dopants in Si, Ge, GaAs and diamond by 20% on average, the pressure shifts of 16 levels in Si, Ge, GaAs and InP by 19%, and the traceless dipoles of 6 defects in Si and diamond by 26%, with every clear sign right. Most of those levels' shifts are largely the band's own. No other host was checked, and so no oxide or nitride."], "members": [{"member": "Si on a site of Hf", "HSE06": 8.0, "DD-r²SCAN": 8.2, "r²SCAN": 8.4}, {"member": "Ta on a site of Hf", "HSE06": 1.0, "DD-r²SCAN": 1.6, "r²SCAN": 1.4}, {"member": "Ti on a site of Hf", "HSE06": -1.2, "DD-r²SCAN": -1.2, "r²SCAN": -1.1}, {"member": "W on a site of Hf", "HSE06": -0.1, "DD-r²SCAN": 0.5, "r²SCAN": 0.4}], "agreement": {"margin": 0.7, "all methods": {"on_each_member's_sign": {"agree": 3, "disagree": 0, "too_close_to_tell": 1}, "on_each_pair's_order": {"agree": 6, "disagree": 0}}, "DD-r²SCAN against HSE06": {"on_each_member's_sign": {"agree": 3, "disagree": 0, "too_close_to_tell": 1}, "on_each_pair's_order": {"agree": 6, "disagree": 0}, "mean_difference": 0.35, "mean_absolute_difference_as_percent_of_the_mean_size": 13.6, "mean_absolute_difference_in_changes_between_members_as_percent_of_their_mean_size": 7.7}, "r²SCAN against HSE06": {"on_each_member's_sign": {"agree": 3, "disagree": 0, "too_close_to_tell": 1}, "on_each_pair's_order": {"agree": 6, "disagree": 0}, "mean_difference": 0.35, "mean_absolute_difference_as_percent_of_the_mean_size": 13.6, "mean_absolute_difference_in_changes_between_members_as_percent_of_their_mean_size": 4.2}}}]}